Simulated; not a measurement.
{"subject": "Diffusion of the Si interstitial along the coincidence interface of Si-terminated NiSi2(111) with Ta-terminated WC-type TaN(0001)", "series": ["Interstitials diffusing along the coincidence interface of Si-terminated NiSi2(111) with Ta-terminated WC-type TaN(0001), in which the moving element changes", "Diffusion of the Si interstitial along interfaces of NiSi2 (fluorite), in which the liner or cap changes"], "method": "Plane-wave PAW r²SCAN, at a cutoff of 510 eV, with no spin–orbit coupling, zero-point energy, tunnelling or entropy. The periodic cell has 189 sites and one defect, 10.1 Å from its images. Its size is fixed, as are the atoms at its second interface, 16.1 Å away through the NiSi2 and 10.9 Å on the other side. The perfect crystal's cell has 96 sites, and meshes that are about as dense. A learned potential proposed the defect's forms and the hops between them, some of several atoms at once, from 4.5 Å into the NiSi2, where heights are negative, to 1.0 Å beyond the interface. An optimiser of ours then relaxed on r²SCAN's forces the forms that might be lowest, and the forms and saddles of the lowest routes, aiming at 0.03 eV/Å, on 4 k-points and with a Gaussian smearing of 0.25 eV. Those runs had no spin. Hops in which atoms pass from site to site in a ring round the cell, or that take an antisite about half its width from the rest of the defect, were left out. Each relaxed hop was traced from end to end, in steps that move no atom by more than about 1 Å, so a short one may have no points but its ends and its top. No frequencies were calculated. Each energy is a single point on 24 k-points, with a search for lower electronic states, extrapolated from a smearing of 0.15 eV. There the program solves a few k-points and interpolates to the rest, and the search's trials take a coarser mesh. The other methods are such single points on r²SCAN's deciding structures, on 24 k-points, scaled to their own volume of NiSi2: PBEsol (480 eV, lengths × 1.0007) and RPBE (480 eV, lengths × 1.0174). Lengths, charges and moments are r²SCAN's. A route is a chain of hops that carries the defect on without end, at least partly along the named direction, and its migration barrier is its highest point over that defect's lowest form. Forms with Si on the other element's site, beside an extra atom of that, were sought too, and a barrier counts from one if it's lowest. Hops to them weren't sought systematically, though any that turned up count, and that atom wasn't followed away. The clean interface has the crystal's composition, and a strongly bound defect may mean that a real one doesn't. Each migration barrier counts from the lowest state in its own cell, so where the interface binds the mover it can have a higher one than the crystal and still carry more.", "known_errors": "In random cases without a gap, a second search, twice as hard and on another potential, changed the easiest direction's value by 0.03 eV on average (2% of the mean value), and by over 0.1 eV in 4 of 32, and the other direction's by 0.02 eV on average (1% of the mean value), and by over 0.1 eV in 3 of 32. In tests, mostly of metals' grain boundaries, a new search in a cell of about twice the area changed the easiest direction's value by 0.15 eV on average (8% of the mean value), and by over 0.1 eV in 7 of 12, and the other direction's by 0.13 eV on average (6% of the mean value), and by over 0.1 eV in 3 of 11. One ordered boundary or interface at 0 K isn't a real one, which is more disordered and has many routes. ", "lab_check": "This sort missed its lab check, of activation energies along wires' interfaces. Differences between liners or caps were off by 0.39 eV, or 128% of their measured size. Real liners and caps are often amorphous, and ours are crystals.", "clean_interface": {"method": "r²SCAN", "surface_cells_of_wire_and_partner": [7, 12], "angle_between_their_shortest_lattice_vectors_deg": 10.9, "wire_strain_percent": 0, "partner_principal_strains_percent": [-1.0, -1.0], "wire_thickness_A": 16.1, "partner_thickness_A": 10.9, "wire_atoms_in_a_full_layer": 21, "wire_atoms_added_at_the_interface": 0, "wires_outer_layers": [{"atoms": 21, "spacing_from_the_partners_first_layer_A": 2.84}], "pairs_across_the_interface": {"Ni-N": {"shortest_A": 4.12}, "Ni-Ta": {"shortest_A": 3.01, "within_3.53_A": {"pairs_per_nm2": 13.7, "mean_A": 3.1}}, "Si-N": {"shortest_A": 3.57}, "Si-Ta": {"shortest_A": 2.47, "within_3.37_A": {"pairs_per_nm2": 30.7, "mean_A": 2.84}}}, "a_layer_of_the_wire": "It has 3 planes, over which its values are means. The outermost plane is 2.12 Å from the partner's first layer.", "work_of_separation_J_m2": 3.55, "work_of_adhesion_against_a_perfect_face_J_m2": 3.55, "work_of_parting_one_layer_within_the_wire_J_m2": 2.13, "found_by": "learned potentials' searches over translations and the number of the wire's formula units, with the lowest forms relaxed in r²SCAN. The orientation and termination were chosen, and the interface was kept sharp."}, "doubts": ["Some of these results are doubtful; see the notes after them."], "in_the_perfect_crystal": [{"defect": "the Si interstitial", "searched": {"PET-MAD": {"starts": 88, "forms": 2, "paths": 111}, "r²SCAN": {"forms": 4, "paths": 1, "further_tops_looked_at": 5}}, "forms": [{"form": "A", "antisites": ["Si on Ni"], "atoms_between_sites": ["Ni"], "Si_atom_farthest_off_a_site": {"neighbours_A": {"Si": [2.44, 2.44, 2.44, 2.44, 2.44, 2.44, 2.44, 2.44]}, "next_atom_beyond_those_A": 3.85, "Voronoi_volume_A3": 12.6, "from_the_nearest_Si_site_A": 2.33, "Bader_charge_e": 0.23}, "host_atoms_well_off_their_sites": 2, "over_the_lowest_form_eV": {"r²SCAN": 0.0}}, {"form": "B", "antisites": ["Si on Ni"], "atoms_between_sites": ["Ni"], "Si_atom_farthest_off_a_site": {"neighbours_A": {"Si": [2.41, 2.41, 2.41, 2.41, 2.44, 2.44, 2.45, 2.45]}, "next_atom_beyond_those_A": 3.2, "Voronoi_volume_A3": 12.3, "from_the_nearest_Si_site_A": 2.24, "Bader_charge_e": 0.25}, "host_atoms_well_off_their_sites": 2, "over_the_lowest_form_eV": {"r²SCAN": 0.02}}, {"form": "C", "antisites": ["Si on Ni"], "atoms_between_sites": ["Ni"], "Si_atom_farthest_off_a_site": {"neighbours_A": {"Ni": [2.08], "Si": [2.34, 2.34, 2.34, 2.34]}, "next_atom_beyond_those_A": 2.89, "Voronoi_volume_A3": 13.5, "from_the_nearest_Si_site_A": 2.09, "Bader_charge_e": 0.89}, "host_atoms_well_off_their_sites": 2, "over_the_lowest_form_eV": {"r²SCAN": 0.29}}, {"form": "D", "atoms_between_sites": ["Si"], "Si_atom_farthest_off_a_site": {"neighbours_A": {"Si": [2.24, 2.41, 2.42, 2.42, 2.58, 2.58, 2.59, 2.7], "Ni": [2.46, 2.46, 2.46]}, "next_atom_beyond_those_A": 3.11, "Voronoi_volume_A3": 11.0, "from_the_nearest_Si_site_A": 1.86, "Bader_charge_e": 0.27}, "host_atoms_well_off_their_sites": 1, "over_the_lowest_form_eV": {"r²SCAN": 0.61}}], "main_hops": [{"hop": 1, "between_forms": ["D", "D"], "atoms_that_move_A": [["Si", 2.73], ["Si", 2.58]], "Si_at_the_top": {"neighbours_A": {"Si": [2.21, 2.32, 2.32, 2.48], "Ni": [2.27, 2.43, 2.43]}, "next_atom_beyond_those_A": 2.85, "Voronoi_volume_A3": 12.5}, "top_over_its_two_ends_eV": {"r²SCAN": [0.53, 0.53]}, "top_over_the_lowest_form_eV": {"r²SCAN": 1.13}}], "lowest_route_in_any_direction": {"hops_in_a_repeat": 1, "repeat_A": 3.8, "highest_hop": 1, "migration_barrier_eV": {"r²SCAN": 1.13, "PBEsol": 0.95, "RPBE": 0.88}}}], "at_the_interface": [{"defect": "the Si interstitial", "searched": {"PET-MAD": {"starts": 246, "forms": 20, "paths": 41}, "r²SCAN": {"forms": 7, "paths": 4, "further_tops_looked_at": 1}}, "forms": [{"form": "A", "atoms_between_sites": ["Si", "Si"], "Si_atom_farthest_off_a_site": {"height_A": -0.75, "neighbours_A": {"Ni": [2.22, 2.44], "Si": [2.31, 2.36, 2.61, 2.7], "Ta": [2.47, 2.48]}, "next_atom_beyond_those_A": 2.88, "Voronoi_volume_A3": 12.6, "from_the_nearest_Si_site_A": 1.66, "Bader_charge_e": -0.16}, "host_atoms_well_off_their_sites": 2, "over_the_lowest_form_eV": {"r²SCAN": 0.0}}, {"form": "B", "antisites": ["Si on Ni"], "atoms_between_sites": ["Ni", "Si"], "Si_atom_farthest_off_a_site": {"height_A": -1.05, "neighbours_A": {"Ni": [2.3], "Si": [2.35, 2.41, 2.59, 2.66], "Ta": [2.62, 2.76]}, "next_atom_beyond_those_A": 3.12, "Voronoi_volume_A3": 15.0, "from_the_nearest_Si_site_A": 1.98, "Bader_charge_e": 0.05}, "host_atoms_well_off_their_sites": 3, "over_the_lowest_form_eV": {"r²SCAN": 0.23}}, {"form": "C", "antisites": ["Si on Ni"], "atoms_between_sites": ["Ni"], "Si_atom_farthest_off_a_site": {"height_A": -1.15, "neighbours_A": {"Ni": [2.37], "Si": [2.38, 2.51, 2.56, 2.57, 2.66], "Ta": [2.67, 2.68]}, "next_atom_beyond_those_A": 3.09, "Voronoi_volume_A3": 14.2, "from_the_nearest_Si_site_A": 2.2, "Bader_charge_e": -0.14}, "host_atoms_well_off_their_sites": 2, "over_the_lowest_form_eV": {"r²SCAN": 0.29}}, {"form": "D", "antisites": ["Si on Ni"], "atoms_between_sites": ["Ni"], "Si_atom_farthest_off_a_site": {"height_A": -1.11, "neighbours_A": {"Ni": [2.32], "Si": [2.36, 2.46, 2.47, 2.7, 2.89], "Ta": [2.64, 2.67]}, "next_atom_beyond_those_A": 3.08, "Voronoi_volume_A3": 14.5, "from_the_nearest_Si_site_A": 2.24, "Bader_charge_e": -0.08}, "host_atoms_well_off_their_sites": 2, "over_the_lowest_form_eV": {"r²SCAN": 0.32}}, {"form": "E", "atoms_between_sites": ["Si"], "Si_atom_farthest_off_a_site": {"height_A": -2.97, "neighbours_A": {"Ni": [2.18, 2.48, 2.49, 2.57], "Si": [2.2, 2.5, 2.56, 2.57]}, "next_atom_beyond_those_A": 3.2, "Voronoi_volume_A3": 14.1, "from_the_nearest_Si_site_A": 1.96, "Bader_charge_e": -0.17}, "host_atoms_well_off_their_sites": 1, "over_the_lowest_form_eV": {"r²SCAN": 0.4}}, {"form": "F", "atoms_between_sites": ["Ni", "Si", "Si"], "Si_atom_farthest_off_a_site": {"height_A": -0.98, "neighbours_A": {"Ni": [2.25], "Si": [2.42, 2.44, 2.5, 2.86], "Ta": [2.53, 2.73]}, "next_atom_beyond_those_A": 2.98, "Voronoi_volume_A3": 15.2, "from_the_nearest_Si_site_A": 1.52, "Bader_charge_e": 0.01}, "host_atoms_well_off_their_sites": 3, "over_the_lowest_form_eV": {"r²SCAN": 0.45}}], "main_hops": [{"hop": 1, "between_forms": ["A", "F"], "atoms_that_move_A": [["Ni", 1.31], ["Si", 1.09]], "Ni_at_the_top": {"height_A": -2.19, "neighbours_A": {"Si": [2.21, 2.25, 2.26, 2.27, 2.31]}, "next_atom_beyond_those_A": 3.19, "Voronoi_volume_A3": 14.6, "Bader_charge_e": -0.63}, "top_over_its_two_ends_eV": {"r²SCAN": [0.53, 0.09]}, "top_over_the_lowest_form_eV": {"r²SCAN": 0.53}}, {"hop": 2, "between_forms": ["F", "D"], "atoms_that_move_A": [["Ni", 1.54], ["Si", 1.16], ["Si", 1.06]], "Ni_at_the_top": {"height_A": -2.71, "neighbours_A": {"Si": [2.17, 2.31, 2.35, 2.4, 2.53], "Ni": [2.47, 2.61]}, "next_atom_beyond_those_A": 2.99, "Voronoi_volume_A3": 14.1, "Bader_charge_e": -0.47}, "top_over_its_two_ends_eV": {"r²SCAN": [0.2, 0.33]}, "top_over_the_lowest_form_eV": {"r²SCAN": 0.64}}, {"hop": 3, "between_forms": ["A", "D"], "atoms_that_move_A": [["Ni", 1.83], ["Si", 1.29]], "Ni_at_the_top": {"height_A": -2.46, "neighbours_A": {"Si": [2.14, 2.19, 2.27, 2.29, 2.32, 2.57]}, "next_atom_beyond_those_A": 3.16, "Voronoi_volume_A3": 13.9, "Bader_charge_e": -0.87}, "top_over_its_two_ends_eV": {"r²SCAN": [1.02, 0.7]}, "top_over_the_lowest_form_eV": {"r²SCAN": 1.02}}, {"hop": 4, "between_forms": ["A", "A"], "atoms_that_move_A": [["Si", 2.68], ["Si", 2.59]], "Si_at_the_top": {"height_A": -0.75, "neighbours_A": {"Ni": [2.22, 2.28], "Si": [2.37, 2.42, 2.61], "Ta": [2.43, 2.53, 2.88]}, "next_atom_beyond_those_A": 3.29, "Voronoi_volume_A3": 13.1, "Bader_charge_e": -0.34}, "top_over_its_two_ends_eV": {"r²SCAN": [1.89, 1.89]}, "top_over_the_lowest_form_eV": {"r²SCAN": 1.89}}], "lowest_route_along_[-101]": {"hops_in_a_repeat": 4, "repeat_A": {"[-101]": 9.52, "[1-21]": 3.3}, "highest_hop": 4, "migration_barrier_eV": {"r²SCAN": 1.89, "PBEsol": 1.8, "RPBE": 1.57}}, "lowest_route_along_[1-21]": {"hops_in_a_repeat": 4, "repeat_A": {"[-101]": 9.52, "[1-21]": 3.3}, "highest_hop": 4, "migration_barrier_eV": {"r²SCAN": 1.89, "PBEsol": 1.8, "RPBE": 1.57}}}], "result": {"in the perfect crystal": {"migration_barrier_eV": {"r²SCAN": 1.13, "PBEsol": 0.95, "RPBE": 0.88}}, "along [-101]": {"migration_barrier_eV": {"r²SCAN": 1.89, "PBEsol": 1.8, "RPBE": 1.57}}, "along [1-21]": {"migration_barrier_eV": {"r²SCAN": 1.89, "PBEsol": 1.8, "RPBE": 1.57}}, "segregation_energy_eV_negative_if_bound": {"r²SCAN": -3.41, "PBEsol": -3.13, "RPBE": -3.0}, "easiest_top_over_the_lowest_state_in_the_perfect_crystal_eV": {"r²SCAN": -1.52, "PBEsol": -1.33, "RPBE": -1.43}, "easiest_direction_less_the_perfect_crystal_eV": {"r²SCAN": 0.76, "PBEsol": 0.85, "RPBE": 0.69}, "agreement": "The methods agree on the sign. In r²SCAN, PBEsol and RPBE the migration barrier is higher along the interface. They span 0.16 eV, or 19% of the largest.", "with_the_segregation_energy_counted": {"about": "That difference plus the segregation energy is the change in the activation energy of the flux that this defect carries, while it's dilute and in equilibrium with the perfect crystal. A strongly bound one soon fills its sites, and then gains less. Another defect may carry more.", "easiest_direction_less_the_perfect_crystal_eV": {"r²SCAN": -2.65, "PBEsol": -2.28, "RPBE": -2.31}, "agreement": "The methods agree on the sign. In r²SCAN, PBEsol and RPBE that flux has a lower activation energy along the interface. They span 0.37 eV, or 14% of the largest."}, "log10_rates": {"about": "The common logarithm of (kT/h) exp(−E/kT), per second, with that migration barrier as E. The prefactor is assumed, and entropies and correlation are left out, so it may be off by a few powers of ten. It's for a defect that is already there.", "at_100_C": {"easiest direction": {"r²SCAN": -12.6, "PBEsol": -11.4, "RPBE": -8.3, "spread": 4.3}, "perfect crystal": {"r²SCAN": -2.4, "PBEsol": 0.1, "RPBE": 1.0, "spread": 3.4}}, "at_400_C": {"easiest direction": {"r²SCAN": -1.0, "PBEsol": -0.3, "RPBE": 1.4, "spread": 2.4}, "perfect crystal": {"r²SCAN": 4.7, "PBEsol": 6.0, "RPBE": 6.6, "spread": 1.9}}}}, "structures": {"of": "the Si interstitial, at the interface, relaxed in r²SCAN", "cell_A": [[9.52, 3.2978, 0.0], [-7.616, 6.5957, 0.0], [0.0, 0.0, 26.9676]], "interface_at_z_A": 13.48, "symbols": "Ni Ni Ni Ni Ni Ni Ni N N N N N N N N N N N N Ta Ta Ta Ta Ta Ta Ta Ta Ta Ta Ta Ta Si Si Si Si Si Si Si Si Si Si Si Si Si Si Ni Ni Ni Ni Ni Ni Ni Ni Ni Ni Ni Ni Ni Ni Ni Ni Ni Ni Ni Ni Ni Ni Ni Ni Ni Ni Ni Ni Ta Ta Ta Ta Ta Ta Ta Ta Ta Ta Ta Ta N N N N N N N N N N N N Ta Ta Ta Ta Ta Ta Ta Ta Ta Ta Ta Ta N N N N N N N N N N N N Ta Ta Ta Ta Ta Ta Ta Ta Ta Ta Ta Ta Si Si Si Si Si Si Si Si Si Si Si Si Si Si Si Si Si Si Si Si Si Si Si Si Si Si Si Si Si Si Si Si Si Si Si Si Si Si Si Si Si Si Si Si Si Si Si Si Si Si Si Si Si Si Si Si Si", "lowest_form_A": [[0.0, 8.83, 26.05], [5.7, 5.43, 26.37], [-5.74, 5.48, 26.05], [0.04, 2.18, 26.05], [-1.9, 5.5, 25.77], [3.76, 2.24, 26.37], [1.97, 5.52, 26.37], [3.81, 4.4, 21.87], [0.02, 7.69, 21.76], [0.96, 4.91, 21.77], [1.92, 2.19, 21.81], [4.79, 1.67, 21.77], [-1.9, 5.5, 21.66], [-0.96, 2.73, 21.76], [-4.76, 6.06, 21.76], [5.68, 6.61, 21.77], [6.66, 3.87, 21.81], [-7.61, 6.6, 21.84], [2.84, 7.13, 21.81], [5.39, 5.03, 23.35], [1.53, 8.22, 23.31], [2.47, 5.45, 23.35], [3.57, 2.71, 23.35], [6.4, 2.23, 23.23], [-0.36, 5.99, 23.13], [0.64, 3.23, 23.23], [-3.1, 6.58, 23.13], [-2.24, 3.91, 23.13], [-1.26, 1.16, 23.31], [-5.98, 7.11, 23.31], [4.39, 7.72, 23.23], [-7.61, 6.6, 25.38], [-1.95, 3.1, 25.42], [-3.95, 6.74, 25.42], [2.03, 3.43, 25.39], [0.2, 6.65, 25.42], [5.54, 3.34, 25.39], [3.86, 6.42, 25.39], [7.63, 4.37, 26.93], [-3.8, 4.42, 26.81], [1.88, 1.1, 26.93], [-0.02, 4.39, 26.81], [-1.89, 7.68, 26.81], [3.81, 4.4, 0.14], [1.92, 7.72, 26.93], [1.86, 7.77, 2.28], [7.6, 4.42, 2.28], [-3.85, 4.49, 2.22], [1.82, 1.12, 2.3], [-0.09, 4.42, 2.23], [-1.91, 7.7, 2.21], [3.76, 4.43, 2.44], [3.72, 6.7, 5.35], [-7.75, 6.68, 5.41], [-2.04, 3.39, 5.34], [-3.89, 6.72, 5.34], [1.79, 3.37, 5.36], [-0.07, 6.66, 5.36], [5.63, 3.34, 5.34], [5.55, 5.56, 8.39], [-5.85, 5.62, 8.33], [-0.14, 2.37, 8.37], [-2.05, 5.63, 8.43], [3.66, 2.33, 8.49], [1.79, 5.61, 8.46], [-0.21, 8.91, 8.49], [7.56, 4.59, 11.46], [-4.26, 4.44, 11.47], [1.69, 1.18, 11.38], [-0.05, 4.68, 11.68], [-2.21, 7.96, 11.97], [3.6, 4.5, 11.68], [1.65, 7.94, 11.36], [5.38, 4.9, 14.69], [1.64, 8.17, 14.4], [2.57, 5.42, 14.56], [3.55, 2.76, 14.51], [-1.23, 8.75, 14.56], [-0.27, 5.96, 14.61], [0.66, 3.28, 14.65], [-3.1, 6.62, 14.6], [-2.21, 3.86, 14.73], [8.25, 4.36, 14.54], [1.63, 0.56, 14.45], [-4.99, 4.4, 14.52], [3.8, 4.36, 16.06], [0.05, 7.66, 15.99], [1.0, 4.93, 16.07], [1.95, 2.18, 16.01], [4.79, 1.66, 16.03], [-1.88, 5.5, 16.09], [-0.94, 2.7, 16.08], [-4.74, 6.05, 15.99], [5.72, 6.58, 16.09], [6.68, 3.81, 16.05], [-7.6, 6.58, 15.94], [2.9, 7.12, 15.96], [5.41, 4.93, 17.5], [1.61, 8.23, 17.42], [2.56, 5.48, 17.47], [3.51, 2.73, 17.47], [-1.24, 8.78, 17.46], [-0.29, 6.04, 17.47], [0.66, 3.28, 17.48], [-3.16, 6.59, 17.46], [-2.21, 3.83, 17.51], [8.27, 4.37, 17.46], [1.6, 0.54, 17.43], [-5.07, 4.39, 17.45], [3.82, 4.38, 18.93], [0.03, 7.69, 18.89], [0.98, 4.93, 18.91], [1.92, 2.18, 18.91], [4.78, 1.65, 18.9], [-1.89, 5.49, 18.9], [-0.93, 2.72, 18.92], [-4.76, 6.04, 18.89], [5.71, 6.58, 18.92], [6.68, 3.84, 18.92], [-7.6, 6.58, 18.9], [2.86, 7.14, 18.9], [5.39, 4.94, 20.39], [1.6, 8.24, 20.36], [2.55, 5.48, 20.39], [3.5, 2.75, 20.39], [6.36, 2.2, 20.35], [-0.3, 6.04, 20.32], [0.65, 3.28, 20.36], [-3.17, 6.6, 20.32], [-2.22, 3.83, 20.33], [8.26, 4.38, 20.37], [1.59, 0.55, 20.36], [4.43, 7.69, 20.35], [-5.75, 5.53, 1.43], [-0.04, 2.23, 1.43], [-1.94, 5.52, 1.29], [3.76, 2.25, 1.62], [1.88, 5.53, 1.62], [-0.03, 8.82, 1.43], [5.65, 5.52, 1.62], [-7.68, 6.64, 3.08], [-1.98, 3.35, 3.02], [-3.84, 6.66, 3.02], [1.82, 3.34, 3.05], [-0.04, 6.63, 3.03], [5.69, 3.31, 3.04], [3.76, 6.67, 3.04], [-3.9, 4.51, 4.56], [1.79, 1.16, 4.61], [-0.11, 4.46, 4.57], [-1.96, 7.74, 4.55], [3.71, 4.47, 4.68], [1.81, 7.79, 4.6], [7.52, 4.47, 4.59], [-5.8, 5.6, 6.07], [-0.13, 2.31, 6.1], [-2.0, 5.6, 6.14], [3.71, 2.3, 6.16], [1.82, 5.58, 6.15], [-0.13, 8.85, 6.17], [5.6, 5.56, 6.11], [-2.06, 3.45, 7.69], [-3.92, 6.72, 7.68], [1.77, 3.43, 7.69], [-0.15, 6.7, 7.71], [5.56, 3.36, 7.68], [3.69, 6.71, 7.67], [-7.8, 6.71, 7.7], [-3.95, 4.54, 9.24], [1.76, 1.19, 9.13], [-0.19, 4.6, 9.35], [-2.1, 7.74, 9.49], [3.62, 4.48, 9.31], [1.74, 7.84, 9.13], [7.49, 4.55, 9.19], [-0.08, 2.37, 10.6], [-2.2, 5.31, 12.39], [3.63, 2.31, 10.86], [1.76, 5.68, 10.8], [-0.3, 8.98, 10.82], [5.46, 5.57, 10.62], [-5.96, 5.62, 10.62], [-3.32, 2.88, 12.73], [-4.31, 6.59, 12.37], [1.79, 3.29, 12.38], [-0.1, 7.06, 12.38], [5.66, 3.64, 12.48], [3.32, 6.82, 12.4], [-7.72, 6.69, 12.35], [-0.96, 2.94, 12.72]], "top_of_the_easiest_route_A": [[0.0, 8.83, 26.05], [5.7, 5.43, 26.37], [-5.74, 5.48, 26.05], [0.04, 2.18, 26.05], [-1.9, 5.5, 25.77], [3.76, 2.24, 26.37], [1.97, 5.52, 26.37], [3.81, 4.4, 21.87], [0.02, 7.69, 21.76], [0.96, 4.91, 21.77], [1.92, 2.19, 21.81], [4.79, 1.67, 21.77], [-1.9, 5.5, 21.66], [-0.96, 2.73, 21.76], [-4.76, 6.06, 21.76], [5.68, 6.61, 21.77], [6.66, 3.87, 21.81], [-7.61, 6.6, 21.84], [2.84, 7.13, 21.81], [5.39, 5.03, 23.35], [1.53, 8.22, 23.31], [2.47, 5.45, 23.35], [3.57, 2.71, 23.35], [6.4, 2.23, 23.23], [-0.36, 5.99, 23.13], [0.64, 3.23, 23.23], [-3.1, 6.58, 23.13], [-2.24, 3.91, 23.13], [-1.26, 1.16, 23.31], [-5.98, 7.11, 23.31], [4.39, 7.72, 23.23], [-7.61, 6.6, 25.38], [-1.95, 3.1, 25.42], [-3.95, 6.74, 25.42], [2.03, 3.43, 25.39], [0.2, 6.65, 25.42], [5.54, 3.34, 25.39], [3.86, 6.42, 25.39], [7.63, 4.37, 26.93], [-3.8, 4.42, 26.81], [1.88, 1.1, 26.93], [-0.02, 4.39, 26.81], [-1.89, 7.68, 26.81], [3.81, 4.4, 0.14], [1.92, 7.72, 26.93], [1.93, 7.76, 2.28], [7.68, 4.39, 2.28], [-3.78, 4.47, 2.21], [1.9, 1.1, 2.29], [-0.01, 4.4, 2.2], [-1.84, 7.68, 2.21], [3.84, 4.42, 2.43], [3.86, 6.66, 5.33], [-7.56, 6.64, 5.42], [-1.88, 3.34, 5.3], [-3.73, 6.67, 5.34], [1.95, 3.34, 5.33], [0.08, 6.6, 5.33], [5.78, 3.31, 5.32], [5.78, 5.54, 8.34], [-5.59, 5.53, 8.38], [0.09, 2.33, 8.36], [-1.8, 5.54, 8.43], [3.89, 2.29, 8.42], [2.01, 5.56, 8.46], [0.03, 8.83, 8.38], [7.94, 4.52, 11.26], [-3.89, 4.36, 11.68], [1.93, 1.13, 11.35], [0.39, 4.57, 11.92], [-1.9, 7.77, 11.68], [3.9, 4.64, 11.58], [1.91, 7.89, 11.35], [5.29, 4.93, 14.71], [1.64, 8.21, 14.41], [2.52, 5.44, 14.54], [3.46, 2.76, 14.76], [-1.24, 8.77, 14.57], [-0.3, 5.98, 14.61], [0.61, 3.29, 14.6], [-3.11, 6.64, 14.61], [-2.33, 3.83, 14.59], [8.25, 4.38, 14.49], [1.63, 0.58, 14.47], [-5.04, 4.43, 14.58], [3.75, 4.39, 16.13], [0.03, 7.67, 15.99], [0.95, 4.93, 16.06], [1.86, 2.18, 16.07], [4.78, 1.66, 16.08], [-1.91, 5.47, 16.05], [-0.98, 2.72, 16.02], [-4.76, 6.07, 16.02], [5.68, 6.58, 16.08], [6.64, 3.83, 16.03], [-7.61, 6.58, 15.93], [2.86, 7.12, 15.98], [5.38, 4.94, 17.52], [1.59, 8.24, 17.42], [2.52, 5.5, 17.49], [3.48, 2.74, 17.53], [-1.26, 8.79, 17.47], [-0.32, 6.04, 17.46], [0.62, 3.28, 17.48], [-3.18, 6.59, 17.47], [-2.23, 3.83, 17.47], [8.24, 4.38, 17.44], [1.57, 0.54, 17.45], [-5.09, 4.4, 17.47], [3.8, 4.4, 18.95], [0.01, 7.7, 18.89], [0.95, 4.94, 18.91], [1.89, 2.18, 18.93], [4.76, 1.65, 18.92], [-1.91, 5.49, 18.89], [-0.96, 2.73, 18.9], [-4.78, 6.05, 18.9], [5.7, 6.59, 18.92], [6.67, 3.84, 18.92], [-7.62, 6.59, 18.9], [2.84, 7.14, 18.91], [5.39, 4.94, 20.4], [1.59, 8.24, 20.36], [2.54, 5.49, 20.39], [3.49, 2.75, 20.4], [6.36, 2.2, 20.36], [-0.31, 6.04, 20.32], [0.64, 3.28, 20.36], [-3.18, 6.6, 20.32], [-2.23, 3.84, 20.32], [8.25, 4.39, 20.37], [1.58, 0.55, 20.37], [4.43, 7.7, 20.36], [-5.7, 5.52, 1.42], [0.02, 2.21, 1.42], [-1.88, 5.51, 1.28], [3.83, 2.23, 1.62], [1.95, 5.52, 1.62], [0.03, 8.81, 1.42], [5.72, 5.5, 1.61], [-7.58, 6.62, 3.08], [-1.89, 3.32, 2.99], [-3.76, 6.63, 3.02], [1.91, 3.31, 3.03], [0.04, 6.6, 3.01], [5.77, 3.29, 3.02], [3.84, 6.65, 3.03], [-3.76, 4.47, 4.54], [1.95, 1.13, 4.6], [0.03, 4.42, 4.54], [-1.82, 7.71, 4.54], [3.86, 4.44, 4.66], [1.95, 7.76, 4.59], [7.69, 4.43, 4.58], [-5.62, 5.55, 6.1], [0.04, 2.28, 6.09], [-1.83, 5.53, 6.13], [3.87, 2.26, 6.12], [1.98, 5.54, 6.14], [0.05, 8.8, 6.1], [5.76, 5.53, 6.07], [-1.83, 3.39, 7.64], [-3.68, 6.66, 7.68], [1.98, 3.39, 7.66], [0.07, 6.63, 7.67], [5.78, 3.33, 7.64], [3.9, 6.66, 7.66], [-7.54, 6.66, 7.7], [-3.64, 4.5, 9.35], [1.97, 1.13, 9.1], [0.07, 4.56, 9.42], [-1.84, 7.68, 9.35], [3.9, 4.48, 9.27], [1.95, 7.79, 9.13], [7.73, 4.47, 9.06], [0.23, 2.41, 10.64], [-1.88, 5.44, 12.4], [3.83, 2.21, 10.68], [2.01, 5.67, 10.79], [-0.02, 8.93, 10.72], [5.81, 5.65, 10.56], [-5.66, 5.53, 10.67], [-3.15, 1.43, 12.62], [-4.17, 6.5, 12.37], [2.2, 3.1, 12.51], [0.16, 7.01, 12.36], [4.78, 2.9, 12.74], [3.58, 6.8, 12.41], [-7.51, 6.65, 12.32], [-1.07, 3.02, 12.57]]}, "notes_on_the_results": {"doubts": ["For the Si interstitial, at the interface: its route along [-101] passes a form with an atom on another element's site, and such routes weren't sought systematically.", "For the Si interstitial, at the interface: its route along [1-21] passes a form with an atom on another element's site, and such routes weren't sought systematically.", "For the Si interstitial, in the perfect crystal: its lowest form has an atom on another element's site, and might come apart."]}, "run_times": ["search for forms and paths on the learned potential PET-MAD (190 atoms): 3,818 s on 16 vCPUs (AMD EPYC).", "r²SCAN relaxations of forms, paths and saddles in the DFT code, in which at least one calculation stopped for want of memory, 7 runs: 557 to 2,216 s each on 8 vCPUs (AMD EPYC).", "r²SCAN relaxations of forms, paths and saddles in the DFT code, 7 runs (190 atoms): 718 to 4,899 s each on 16 vCPUs (AMD EPYC, Intel Xeon, Intel Xeon 6975P-C).", "r²SCAN relaxations of forms, paths and saddles in the DFT code, 10 runs (97 to 190 atoms): 44 to 4,321 s each on 8 vCPUs (AMD EPYC, AMD EPYC 9755, Intel Xeon).", "search for forms and paths on the learned potential PET-MAD, 8 runs (97 to 190 atoms): 2 to 2,822 s each on 8 vCPUs (AMD EPYC, Intel Xeon).", "r²SCAN single point, with a search for lower electronic states, in the DFT code, 10 runs (190 atoms): 67 to 80 s each on one H100.", "PBEsol stresses of the perfect crystal, for its lattice, in the DFT code (3 atoms): 6 s on 16 vCPUs (AMD EPYC).", "PBEsol single point, with a search for lower electronic states, in the DFT code, 2 runs (190 atoms): 33 to 35 s each on one H100.", "RPBE stresses of the perfect crystal, for its lattice, in the DFT code (3 atoms): 6 s on 16 vCPUs (AMD EPYC).", "RPBE single point, with a search for lower electronic states, in the DFT code, 2 runs (190 atoms): 32 to 34 s each on one H100.", "r²SCAN single point, with a search for lower electronic states, in the DFT code (189 atoms): 75 s on one H200.", "PBEsol single point, with a search for lower electronic states, in the DFT code (189 atoms): 39 s on one H200.", "RPBE single point, with a search for lower electronic states, in the DFT code (189 atoms): 31 s on one H200.", "r²SCAN single point, with a search for lower electronic states, in the DFT code, 6 runs (96 to 97 atoms): 501 to 602 s each on 8 vCPUs (AMD EPYC, Intel Xeon).", "PBEsol single point, with a search for lower electronic states, in the DFT code, 4 runs (96 to 97 atoms): 203 to 324 s each on 8 vCPUs (AMD EPYC, Intel Xeon).", "RPBE single point, with a search for lower electronic states, in the DFT code, 4 runs (96 to 97 atoms): 219 to 314 s each on 8 vCPUs (AMD EPYC, Intel Xeon)."]}